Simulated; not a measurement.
{"formula": "Ba3Eu2Si2N6", "space_group": "C2/c", "property": "Bader charges", "method": {"name": "r²SCAN, with Bader's analysis of the density", "program": "our DFT code", "known_error": "In our tests on over 100 crystals, our DFT code's and VASP's mean charges of an element differed by 0.01 e in the median, and by about 0.3 e at most, in perchlorates, where our DFT code's match a calculation with all the electrons."}, "notes": ["Sites are numbered by element in the order of the structure's list, and are given only where an element's atoms differ by 0.05 e or more.", "A Bader charge is not an oxidation state: in a salt it's usually smaller, and in an alloy it also counts how the atoms share the space.", "Our own script averages the atoms' charges, and gives any maximum of the density on a bond between two like atoms of a non-metal or metalloid to those atoms.", "The remaining notes are on the crystal's structure and ground state.", "r²SCAN can make the volume of a compound of divalent Eu 5% too small.", "r²SCAN puts europium's filled 4f states too high, so the real gap may be much wider than r²SCAN's.", "r²SCAN can choose the wrong magnetic order, or give one to a crystal that really has none."], "structure": {"cell": {"a": 10.162, "b": 6.914, "c": 13.482, "beta": 101.71}, "sites": [["Ba", "4e", 0, 0.0962, 0.25], ["Ba", "8f", 0.0622, 0.2346, 0.9945], ["Eu", "8f", 0.1544, 0.4372, 0.7149], ["Si", "8f", 0.222, 0.3526, 0.4229], ["N", "8f", 0.0655, 0.4511, 0.3721], ["N", "8f", 0.1633, 0.0964, 0.654], ["N", "8f", 0.2135, 0.0939, 0.4454]], "relaxed_in": "r²SCAN", "starting_structure": "a guess, made by putting other elements into another crystal's structure, and relaxing or resizing it with learned potentials"}, "values": {"mean_charges_e": {"Ba": 1.35, "Eu": 1.42, "Si": 3.07, "N": -2.17}, "charges_of_unlike_sites_e": {"N1": -2.12, "N2": -2.12, "N3": -2.27}, "mean_basin_volumes_Å3": {"Ba": 25.4, "Eu": 20.6, "Si": 3.6, "N": 17.9}}, "ground_state": {"method": "r²SCAN", "program": "our DFT code", "energy_above_hull_meV_per_atom": 16, "magnetic_order": "ferromagnetic"}, "run_times": {"this_property": ["Our DFT code, r²SCAN single point with Bader charges (26 atoms, 100 k-points, spin-polarised): 53 s on 16 vCPUs (AMD EPYC)."]}}